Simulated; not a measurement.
{"formula": "Y16Ru5In14", "space_group": "P2/m", "property": "Bader charges", "method": {"name": "r²SCAN, with Bader's analysis of the density", "program": "our DFT code", "known_error": "In our tests on over 100 crystals, our DFT code's and VASP's mean charges of an element differed by 0.01 e in the median, and by about 0.3 e at most, in perchlorates, where our DFT code's match a calculation with all the electrons."}, "notes": ["Sites are numbered by element in the order of the structure's list, and are given only where an element's atoms differ by 0.05 e or more.", "A Bader charge is not an oxidation state: in a salt it's usually smaller, and in an alloy it also counts how the atoms share the space.", "Our own script averages the atoms' charges, and gives any maximum of the density on a bond between two like atoms of a non-metal or metalloid to those atoms.", "Electrons between the atoms, as in an electride, count as an atom's unless the density has a maximum there."], "caution": "The crystal's structure or ground state is in some doubt; see the notes after the results.", "values": {"mean_charges_e": {"Y": 1.49, "Ru": -1.88, "In": -1.03}, "charges_of_unlike_sites_e": {"Y1": 1.47, "Y2": 1.48, "Y3": 1.45, "Y4": 1.53, "Y5": 1.47, "Y6": 1.53, "Y7": 1.47, "Y8": 1.52, "Ru1": -2.2, "Ru2": -1.81, "Ru3": -1.78, "In1": -1.17, "In2": -0.94, "In3": -1.05, "In4": -1.25, "In5": -0.76, "In6": -1.16, "In7": -0.9}, "mean_basin_volumes_Å3": {"Y": 17.4, "Ru": 27.1, "In": 32.1}}, "structure": {"cell": {"a": 13.048, "b": 3.578, "c": 19.187, "beta": 105.45}, "sites": [["Y", "2m", 0.0207, 0, 0.1293], ["Y", "2m", 0.0475, 0, 0.4192], ["Y", "2m", 0.1858, 0, 0.0155], ["Y", "2m", 0.218, 0, 0.7241], ["Y", "2m", 0.2283, 0, 0.3043], ["Y", "2m", 0.3503, 0, 0.5105], ["Y", "2m", 0.3895, 0, 0.9207], ["Y", "2m", 0.4651, 0, 0.2258], ["Ru", "1b", 0, 0.5, 0], ["Ru", "2n", 0.2135, 0.5, 0.4141], ["Ru", "2n", 0.3799, 0.5, 0.8062], ["In", "2n", 0.0109, 0.5, 0.2746], ["In", "2n", 0.161, 0.5, 0.5566], ["In", "2n", 0.1848, 0.5, 0.8607], ["In", "2n", 0.2406, 0.5, 0.1623], ["In", "2n", 0.373, 0.5, 0.6584], ["In", "2n", 0.4071, 0.5, 0.0767], ["In", "2n", 0.4289, 0.5, 0.3894]], "relaxed_in": "r²SCAN", "starting_structure": "a guess, made by putting other elements into another crystal's structure, and relaxing or resizing it with learned potentials"}, "ground_state": {"method": "r²SCAN", "program": "our DFT code", "energy_above_hull_meV_per_atom": 0, "magnetic_order": "ferromagnetic", "kind_of_order_is_decided_in_this_method": false}, "notes_on_the_results": {"notes": ["The remaining notes are on the crystal's structure and ground state.", "The magnetic order is undecided, since the lowest states are too close to rank with confidence. DFT often gives a metal weak moments that the real one lacks, so this one's may not be real."]}, "run_times": {"this_property": ["Our DFT code, r²SCAN single point with Bader charges (35 atoms, 128 k-points, spin-polarised): 4.6 min on 16 vCPUs (AMD EPYC)."]}}